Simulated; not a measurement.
{"material": "R-3m Bi₂GeTe₄(0001) on Pnma Cd₂GeAs₄(100)", "family": "junctions of semiconductors and insulators", "design": {"substrate": "Cd2GeAs4", "film": "Bi2GeTe4", "fit": 1}, "method": "One abrupt interface between two stoichiometric slabs in vacuum, at 0 K, with the film strained to the substrate. Indices are on the axes of each space group's standard setting. Each crystal was relaxed beforehand in r²SCAN+rVV10 in VASP. The learned potential PET-MAD ranked its faces and endings, and with D3 chose the arrangement, and but for magnetic metals and some other magnets set the film's thinning and inner displacements and each slab's far face, which DFT holds as they are. r²SCAN+rVV10 in our DFT code (PAW, 480 eV, dipole correction) relaxed up to 6 Å on each side of the interface, and the same atoms of each slab alone, for up to three pairs of endings. The values are those of the pair with the highest work of separation less the cost of its two cuts, which is the potential's less what the bare slabs gain in DFT. Band edges are those of the unstrained bulk crystals in HSE06, plus any spin–orbit shift, lined up by the atoms' potentials in each slab's middle, and followed to the interface along any field there. The spin–orbit shifts of Bi₂GeTe₄ are HSE06's own, on that build. They're how far the whole zone's edges move, against the mean potential, when the coupling is turned on. The spin–orbit shifts of Cd₂GeAs₄ are from r²SCAN in VASP.", "check_against_measurements": {"summary": "The valence offsets were compared with published measurements on 103 pairs, whatever face was measured, and the conduction offsets on 40, many of them derived from measured gaps. They were 0.91 and 0.93 eV off (root mean square). Half of the valence offsets were within 0.38 eV, but 19 missed by over 1 eV, and the worst by 3.9 eV. Sorted afterwards, those with a face that is said to be made neutral by a partly filled plane, or with a warning of a field, did no better than predicting no change, and those with a gap of over 6 eV were about 1.2 eV off. The work and the dipole are unchecked. About a fifth of the library was added after this comparison: most of its magnets, ordered alloys and semimetals, every crystal of over 24 atoms, and those with Pr, Nd or a noble gas.", "properties": {"valence offset": {"bar": "missed, with a mean error in a change of 0.92 eV, against a bar of 0.35 and 1.76 for predicting no change", "least_change_taken_as_resolved": "0.95 eV"}, "conduction offset": {"bar": "missed, with a mean error in a change of 0.70 eV, against a bar of 0.35 and 1.42 for predicting no change", "least_change_taken_as_resolved": "0.95 eV"}}}, "known_limit": "Our DFT code often warns that a k-mesh, which is shifted off Γ, lacks the crystal's symmetry. For 107 bulk crystals with that warning, the HSE06 gaps were within 0.1 eV of VASP's. Its effect on the slabs is untested.", "warnings": ["Only those faces of Cd₂GeAs₄ that have small cells were tried, so it may have one of lower energy.", "Nothing tests how far the two crystals would react in time, or whether this interface could be grown. Other faces, endings or oxygen contents can give very different values."], "caution": "Some of these results are doubtful; see the notes after them.", "substrate": {"formula": "Cd2GeAs4", "space_group": "Pnma", "lattice_lengths_A": [7.23, 7.416, 12.73], "face": "(100)", "cells_in_the_ending": 1, "outer_planes_before_relaxing": "Cd₂GeAs₂, As₂ at 0.5 Å, GeAs₂ at 1.2 Å, Cd₂As₂ at 1.5 Å", "on_the_relaxed_bare_face": "each element's outermost atom lies at a depth of 0.0 Å for As, 0.3 Å for Ge and 1.0 Å for Cd", "hse06_gap_eV": 0.73, "r2scan_rvv10_gap_without_spin_orbit_coupling_eV": 0.57, "spin_orbit_coupling_included": true, "bare_ionisation_energy_eV": 5.1, "bare_electron_affinity_eV": 4.37}, "film": {"formula": "Bi2GeTe4", "space_group": "R-3m", "lattice_lengths_A": [4.333, 4.333, 42.277], "face": "(0001)", "cells_in_the_ending": 1, "outer_planes_before_relaxing": "Te, Bi at 1.7 Å", "on_the_relaxed_bare_face": "each element's outermost atom lies at a depth of 0.0 Å for Te, 1.8 Å for Bi and 5.6 Å for Ge", "note": "The lattice lengths are the unstrained crystal's, and the bare levels the strained film's.", "hse06_gap_eV": 0.11, "r2scan_rvv10_gap_without_spin_orbit_coupling_eV": 0.88, "spin_orbit_coupling_included": true, "bare_ionisation_energy_eV": 5.05, "bare_electron_affinity_eV": 4.94}, "fit": "6 cells of Bi₂GeTe₄(0001) on 1 of Cd₂GeAs₄(100), with [10-10] along [010], in 94.4 Å² and 182 atoms; the film is strained by −1.2% and −2.1% in the plane and +2.2% along its normal", "values": {"valence_offset_eV": null, "conduction_offset_eV": null, "work_of_separation_J_per_m2": 0.34, "shortest_distance_across_A": 2.72, "interface_dipole_eV": null, "alignment": null}, "standard_errors": {}, "definitions": {"valence_offset_eV": "The film's valence edge less the substrate's.", "conduction_offset_eV": "The film's conduction edge less the substrate's.", "work_of_separation_J_per_m2": "The energy to part the interface into two relaxed slabs, with the film still strained.", "shortest_distance_across_A": "The shortest distance between an atom of the substrate and one of the film.", "interface_dipole_eV": "How far joining raises the film's levels against the substrate's, from where a common vacuum level puts them."}, "search": ["the learned potential PET-MAD, with D3's dispersion, relaxed 32 placings, and has a work of separation of 0.42 J/m² for this one", "Cd₂GeAs₄ ends, before relaxing and in one cell of its face, in Cd₂GeAs₂, As₂ at 0.5 Å, GeAs₂ at 1.2 Å, Cd₂As₂ at 1.5 Å", "Bi₂GeTe₄ ends, before relaxing and in one cell of its face, in Te, Bi at 1.7 Å"], "other_endings": [], "bonding": "shortest distance across 2.72 Å (Te–As, the film's atom first); contacts within 1.17 times their covalent radii and 0.7 Å of both atoms' shortest: Te–As 1.1 per nm² at 2.72 Å, Te–Ge 1.1 per nm² at 2.79 Å, Te–Cd 1.1 per nm² at 3.21 Å", "structure": {"cell_A": [[7.416, 0.0, 0.0], [0.0, 12.73, 0.0], [0.0, 0.0, 64.8]], "symbols": "As As Cd Cd Ge As As As As Ge Cd Cd As As As As Cd Cd Ge As As As As Ge Cd Cd As As As As Cd Cd Ge As As As As Ge Cd Cd As As As As Cd Cd Ge As As As As Ge Cd Cd As As As As Cd Cd Ge As As As As Ge Cd Cd As As As As Cd Cd Ge As As As As Ge Cd Cd As As As As Cd Cd Ge As As As As Ge Cd Cd As As Te Bi Te Ge Te Bi Te Te Bi Te Ge Te Bi Te Te Bi Te Ge Te Bi Te Te Bi Te Ge Te Bi Te Te Bi Te Ge Te Bi Te Te Bi Te Ge Te Bi Te Te Bi Te Ge Te Bi Te Te Bi Te Ge Te Bi Te Te Bi Te Ge Te Bi Te Te Bi Te Ge Te Bi Te Te Bi Te Ge Te Bi Te Te Bi Te Ge Te Bi Te", "substrate_atoms": 98, "positions_from_the_learned_potential_A": [[1.86, 5.37, 6.89], [1.85, 12.38, 6.61], [0.33, 1.64, 7.51], [3.38, 1.64, 7.51], [5.56, 5.44, 6.78], [3.79, 8.62, 7.22], [7.34, 8.62, 7.21], [3.71, 4.21, 7.97], [7.41, 4.22, 7.97], [1.86, 7.5, 8.18], [0.1, 11.1, 8.25], [3.6, 11.1, 8.25], [5.57, 0.37, 8.39], [5.56, 7.47, 8.4], [1.85, 0.99, 10.47], [1.86, 6.88, 10.57], [0.18, 4.73, 10.55], [3.53, 4.73, 10.56], [5.56, 1.03, 10.69], [3.79, 10.51, 10.92], [7.33, 10.51, 10.92], [3.61, 2.23, 11.58], [0.1, 2.23, 11.58], [1.85, 11.68, 11.83], [7.23, 8.02, 11.92], [3.9, 8.02, 11.92], [5.56, 5.85, 11.93], [5.56, 11.75, 12.08], [1.85, 5.38, 14.04], [1.85, 12.22, 14.2], [0.19, 1.66, 14.21], [3.52, 1.66, 14.21], [5.56, 5.31, 14.3], [3.81, 8.59, 14.55], [7.32, 8.59, 14.55], [3.61, 4.14, 15.2], [0.1, 4.14, 15.2], [1.85, 7.42, 15.45], [7.23, 11.07, 15.54], [3.9, 11.07, 15.54], [5.56, 0.51, 15.55], [5.56, 7.35, 15.7], [1.85, 0.98, 17.66], [1.85, 6.88, 17.81], [0.19, 4.71, 17.82], [3.52, 4.71, 17.82], [5.56, 1.05, 17.91], [3.81, 10.5, 18.16], [7.32, 10.5, 18.16], [3.61, 2.23, 18.81], [0.1, 2.23, 18.81], [1.85, 11.68, 19.06], [7.23, 8.02, 19.15], [3.9, 8.02, 19.15], [5.56, 5.85, 19.16], [5.56, 11.75, 19.32], [1.85, 5.38, 21.27], [1.85, 12.22, 21.43], [0.19, 1.66, 21.44], [3.52, 1.66, 21.44], [5.56, 5.31, 21.53], [3.81, 8.59, 21.78], [7.32, 8.59, 21.78], [3.61, 4.14, 22.43], [0.1, 4.14, 22.43], [1.85, 7.42, 22.68], [7.23, 11.07, 22.77], [3.9, 11.07, 22.77], [5.56, 0.51, 22.78], [5.56, 7.35, 22.93], [1.85, 0.98, 24.89], [1.85, 6.88, 25.04], [0.19, 4.71, 25.05], [3.52, 4.71, 25.05], [5.56, 1.05, 25.14], [3.81, 10.5, 25.39], [7.32, 10.5, 25.39], [3.62, 2.23, 26.04], [0.08, 2.23, 26.04], [1.85, 11.69, 26.26], [7.23, 8.02, 26.36], [3.89, 8.02, 26.36], [5.56, 5.85, 26.36], [5.56, 11.75, 26.55], [1.87, 5.03, 28.53], [1.85, 12.32, 28.59], [0.07, 1.64, 28.67], [3.65, 1.62, 28.67], [5.57, 5.14, 28.7], [3.78, 8.5, 28.99], [7.36, 8.48, 29.0], [3.7, 4.01, 29.81], [0.03, 4.04, 29.81], [1.87, 7.19, 29.72], [0.02, 10.9, 30.04], [3.69, 10.92, 30.04], [5.57, 0.07, 30.04], [5.56, 7.21, 30.06], [6.87, 2.91, 58.19], [1.92, 11.4, 56.42], [0.67, 0.79, 54.28], [6.84, 2.91, 52.61], [1.89, 11.4, 50.94], [0.65, 0.79, 48.81], [6.83, 2.91, 47.03], [1.91, 2.91, 43.79], [0.66, 0.79, 42.01], [6.84, 2.91, 39.88], [5.6, 0.79, 38.21], [0.7, 0.79, 36.57], [6.91, 2.99, 34.5], [5.57, 0.85, 32.59], [6.87, 7.15, 58.19], [1.92, 2.91, 56.42], [0.67, 5.03, 54.28], [6.84, 7.15, 52.61], [1.89, 2.91, 50.94], [0.65, 5.04, 48.81], [6.83, 7.15, 47.03], [1.91, 7.15, 43.79], [0.66, 5.03, 42.01], [6.84, 7.15, 39.88], [5.6, 5.03, 38.21], [0.62, 5.03, 36.54], [6.81, 7.16, 34.42], [5.6, 5.0, 32.71], [3.16, 5.03, 58.19], [5.63, 0.79, 56.42], [4.38, 2.91, 54.28], [3.13, 5.03, 52.61], [5.6, 0.79, 50.94], [4.36, 2.91, 48.81], [3.12, 5.03, 47.03], [5.62, 5.03, 43.79], [4.37, 2.91, 42.01], [3.13, 5.03, 39.88], [1.89, 2.91, 38.21], [4.3, 2.89, 36.48], [3.15, 4.99, 34.41], [1.86, 2.9, 32.64], [6.87, 11.4, 58.19], [1.92, 7.16, 56.42], [0.67, 9.28, 54.28], [6.84, 11.4, 52.61], [1.89, 7.15, 50.94], [0.65, 9.28, 48.81], [6.83, 11.4, 47.03], [1.91, 11.4, 43.79], [0.66, 9.28, 42.01], [6.84, 11.4, 39.88], [5.6, 9.27, 38.21], [0.65, 9.31, 36.53], [6.77, 11.41, 34.46], [5.58, 9.35, 32.67], [3.16, 9.28, 58.19], [5.63, 5.04, 56.42], [4.38, 7.15, 54.28], [3.13, 9.27, 52.61], [5.6, 5.03, 50.94], [4.36, 7.16, 48.81], [3.12, 9.28, 47.03], [5.62, 9.27, 43.79], [4.37, 7.16, 42.01], [3.13, 9.27, 39.88], [1.89, 7.15, 38.21], [4.38, 7.18, 36.49], [3.07, 9.26, 34.4], [1.87, 7.09, 32.46], [3.16, 0.79, 58.19], [5.63, 9.28, 56.42], [4.38, 11.4, 54.28], [3.13, 0.79, 52.61], [5.6, 9.28, 50.94], [4.36, 11.4, 48.81], [3.12, 0.79, 47.03], [5.62, 0.79, 43.79], [4.37, 11.4, 42.01], [3.13, 0.79, 39.88], [1.89, 11.4, 38.21], [4.37, 11.35, 36.47], [3.04, 0.81, 34.41], [1.87, 11.36, 32.45]], "relaxed_positions_A": [[1.86, 5.37, 6.89], [1.85, 12.38, 6.61], [0.33, 1.64, 7.51], [3.38, 1.64, 7.51], [5.56, 5.44, 6.78], [3.79, 8.62, 7.22], [7.34, 8.62, 7.21], [3.71, 4.21, 7.97], [7.41, 4.22, 7.97], [1.86, 7.5, 8.18], [0.1, 11.1, 8.25], [3.6, 11.1, 8.25], [5.57, 0.37, 8.39], [5.56, 7.47, 8.4], [1.85, 0.99, 10.47], [1.86, 6.88, 10.57], [0.18, 4.73, 10.55], [3.53, 4.73, 10.56], [5.56, 1.03, 10.69], [3.79, 10.51, 10.92], [7.33, 10.51, 10.92], [3.61, 2.23, 11.58], [0.1, 2.23, 11.58], [1.85, 11.68, 11.83], [7.23, 8.02, 11.92], [3.9, 8.02, 11.92], [5.56, 5.85, 11.93], [5.56, 11.75, 12.08], [1.85, 5.38, 14.04], [1.85, 12.22, 14.2], [0.19, 1.66, 14.21], [3.52, 1.66, 14.21], [5.56, 5.31, 14.3], [3.81, 8.59, 14.55], [7.32, 8.59, 14.55], [3.61, 4.14, 15.2], [0.1, 4.14, 15.2], [1.85, 7.42, 15.45], [7.23, 11.07, 15.54], [3.9, 11.07, 15.54], [5.56, 0.51, 15.55], [5.56, 7.35, 15.7], [1.85, 0.98, 17.66], [1.85, 6.88, 17.81], [0.19, 4.71, 17.82], [3.52, 4.71, 17.82], [5.56, 1.05, 17.91], [3.81, 10.5, 18.16], [7.32, 10.5, 18.16], [3.61, 2.23, 18.81], [0.1, 2.23, 18.81], [1.85, 11.68, 19.06], [7.23, 8.02, 19.15], [3.9, 8.02, 19.15], [5.56, 5.85, 19.16], [5.56, 11.75, 19.32], [1.85, 5.38, 21.27], [1.85, 12.22, 21.43], [0.19, 1.66, 21.44], [3.52, 1.66, 21.44], [5.56, 5.31, 21.53], [3.81, 8.59, 21.78], [7.32, 8.59, 21.78], [3.61, 4.14, 22.43], [0.1, 4.14, 22.43], [1.85, 7.42, 22.68], [7.23, 11.07, 22.77], [3.9, 11.07, 22.77], [5.56, 0.51, 22.78], [5.56, 7.35, 22.93], [1.85, 0.98, 24.89], [1.85, 6.88, 25.04], [0.19, 4.71, 25.05], [3.52, 4.71, 25.05], [5.56, 1.05, 25.14], [3.81, 10.5, 25.39], [7.32, 10.5, 25.39], [3.61, 2.22, 26.04], [0.1, 2.22, 26.04], [1.85, 11.69, 26.28], [7.19, 8.01, 26.32], [3.94, 8.0, 26.31], [5.56, 5.8, 26.4], [5.56, 11.74, 26.54], [1.85, 5.01, 28.52], [1.85, 12.32, 28.61], [0.06, 1.64, 28.67], [3.64, 1.65, 28.67], [5.55, 5.12, 28.75], [3.76, 8.47, 28.97], [7.32, 8.46, 28.98], [3.65, 4.02, 29.84], [0.04, 4.02, 29.84], [1.84, 7.17, 29.73], [-0.04, 10.9, 29.92], [3.71, 10.9, 29.96], [5.55, 0.09, 30.0], [5.53, 7.22, 30.08], [6.88, 2.95, 58.27], [1.93, 11.44, 56.5], [0.68, 0.83, 54.36], [6.84, 2.95, 52.69], [1.9, 11.44, 51.02], [0.66, 0.83, 48.9], [6.83, 2.95, 47.11], [1.92, 2.95, 43.87], [0.67, 0.83, 42.09], [6.85, 2.95, 39.96], [5.61, 0.83, 38.29], [0.71, 0.82, 36.65], [6.87, 2.96, 34.57], [5.6, 0.86, 32.61], [6.88, 7.19, 58.27], [1.93, 2.95, 56.5], [0.68, 5.07, 54.36], [6.84, 7.19, 52.69], [1.9, 2.95, 51.02], [0.66, 5.08, 48.9], [6.83, 7.19, 47.11], [1.92, 7.19, 43.87], [0.67, 5.07, 42.09], [6.85, 7.19, 39.96], [5.61, 5.07, 38.29], [0.65, 5.08, 36.64], [6.84, 7.17, 34.49], [5.62, 5.03, 32.78], [3.17, 5.07, 58.27], [5.63, 0.83, 56.5], [4.39, 2.95, 54.36], [3.14, 5.07, 52.69], [5.61, 0.83, 51.02], [4.37, 2.95, 48.9], [3.13, 5.07, 47.11], [5.62, 5.07, 43.87], [4.38, 2.95, 42.09], [3.14, 5.07, 39.96], [1.9, 2.95, 38.29], [4.33, 2.93, 36.59], [3.14, 5.05, 34.48], [1.87, 2.94, 32.73], [6.88, 11.44, 58.27], [1.93, 7.2, 56.5], [0.68, 9.32, 54.36], [6.84, 11.44, 52.69], [1.9, 7.19, 51.02], [0.66, 9.32, 48.9], [6.83, 11.44, 47.11], [1.92, 11.44, 43.87], [0.67, 9.32, 42.09], [6.85, 11.44, 39.96], [5.61, 9.31, 38.29], [0.68, 9.35, 36.61], [6.77, 11.45, 34.53], [5.6, 9.35, 32.74], [3.17, 9.32, 58.27], [5.63, 5.08, 56.5], [4.39, 7.19, 54.36], [3.14, 9.31, 52.69], [5.61, 5.07, 51.02], [4.37, 7.2, 48.9], [3.13, 9.32, 47.11], [5.62, 9.31, 43.87], [4.38, 7.19, 42.09], [3.14, 9.31, 39.96], [1.9, 7.19, 38.29], [4.39, 7.21, 36.59], [3.08, 9.28, 34.47], [1.89, 7.12, 32.53], [3.17, 0.83, 58.27], [5.63, 9.32, 56.5], [4.39, 11.44, 54.36], [3.14, 0.83, 52.69], [5.61, 9.31, 51.02], [4.37, 11.44, 48.9], [3.13, 0.83, 47.11], [5.62, 0.83, 43.87], [4.38, 11.44, 42.09], [3.14, 0.83, 39.96], [1.9, 11.44, 38.29], [4.39, 11.41, 36.58], [3.1, 0.84, 34.44], [1.89, 11.38, 32.56]], "largest_force_eV_per_A": 0.03}, "notes_on_the_results": {"warnings": ["The slab of Cd₂GeAs₄ carries a field. The values are less sure for that.", "Alone, the slab of Cd₂GeAs₄ has states deep in its gap, as a face that isn't fully reconstructed does. Its bare levels, the dipole and the work may therefore be far from a real surface's, and so may the line-up where the crystals hardly bond.", "Spin–orbit coupling may close or invert Bi₂GeTe₄'s gap, so its edges may be out by a few tenths of an eV.", "The joined cell has next to no gap in r²SCAN, so the offsets depend on how the states there are filled.", "The comparison with measurements had no search of the whole zone, and took every spin–orbit shift from r²SCAN, so it doesn't test how the edges of Cd₂GeAs₄ and Bi₂GeTe₄ are found here."], "why_null": "Values of valence_offset_eV, conduction_offset_eV, interface_dipole_eV and alignment that aren't known to be sound are left out."}, "run_times": ["structure search with the learned potential PET-MAD and D3 (182 atoms): 303 s on 16 vCPUs (AMD EPYC).", "r²SCAN+rVV10 potentials and edges of a bulk crystal in our DFT code, 2 runs (7 to 28 atoms): 7 to 20 s each on 16 vCPUs (AMD EPYC).", "HSE06 band edges of a bulk crystal in our DFT code (28 atoms): 53 s on 60 vCPUs (AMD EPYC).", "HSE06 band edges of a bulk crystal in our DFT code (7 atoms): 14 s on 16 vCPUs (AMD EPYC).", "r²SCAN+rVV10 relaxation of a slab in our DFT code, 3 runs (84 to 182 atoms): 78 to 1,359 s each on 16 vCPUs (AMD EPYC, Intel Xeon).", "r²SCAN+rVV10 single point of a slab in our DFT code, 3 runs (84 to 182 atoms): 118 to 1,127 s each on 16 vCPUs (AMD EPYC, Intel Xeon).", "HSE06 band edges of Cd₂GeAs₄, at listed points and over the zone, in our DFT code (28 atoms): 30 s on 16 vCPUs (AMD EPYC).", "HSE06 band edges of Bi₂GeTe₄, at listed points and over the zone, in our DFT code (7 atoms): 21 s on 16 vCPUs (Intel Xeon).", "HSE06 band edges of Bi₂GeTe₄ over the zone, without and with spin–orbit coupling, each started from r²SCAN, in our DFT code (7 atoms): 93 s on 16 vCPUs (Intel Xeon)."]}